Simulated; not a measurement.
{"formula": "Lu2ZnO4", "space_group": "Fd-3m", "property": "effective masses", "method": {"name": "r²SCAN without spin–orbit coupling or phonons, as the bare bands' conductivity masses, averaged over each edge's carriers at 300 K", "program": "The DFT code and BoltzTraP2 26.3.1", "known_error": "In our tests against HSE06 with spin–orbit coupling, r²SCAN's mean masses were 8% off for the electrons of 12 semiconductors and 13% off for the holes of nine, which were mostly too light."}, "notes": ["The distance to the next band is the least at one k-point, among the states within 0.1 eV of the edge.", "Spin–orbit coupling splits a degenerate valence top, and in our tests on nine cubic crystals made the holes' density-of-states mass 1.8 times lighter.", "r²SCAN puts lutetium's filled 4f level too high, so it may form the valence top here or mix into it, where a real crystal's doesn't.", "The remaining notes are on the crystal's structure and ground state.", "The gap in r²SCAN is typically 20 to 30% too narrow, by our tests."], "values": {"electron_mass_mₑ": 0.34, "electron_density_of_states_mass_mₑ": 0.33, "effective_density_of_conduction_states_at_300_K_per_cm3": 4.8e+18, "conduction_bottom_at": "Γ", "distance_to_the_next_conduction_band_eV": 1.76, "hole_mass_mₑ": 2.0, "hole_density_of_states_mass_mₑ": 4.4, "effective_density_of_valence_states_at_300_K_per_cm3": 2.3e+20, "valence_top_at": "Γ", "distance_to_the_next_valence_band_eV": 0.0}, "structure": {"origin_choice": 2, "cell": {"a": 9.089}, "sites": [["Lu", "16c", 0, 0, 0], ["Zn", "8b", 0.375, 0.375, 0.375], ["O", "32e", 0.2439, 0.2439, 0.2439]], "relaxed_in": "r²SCAN", "starting_structure": "a guess, made by putting other elements into a structure that a learned potential had relaxed, and scaling its cell"}, "ground_state": {"method": "r²SCAN", "program": "dft", "energy_above_hull_meV_per_atom": 140, "magnetic_order": "none"}, "notes_on_the_results": {"notes": ["Three bands meet at the valence top, to within 5 meV."]}, "run_times": {"this_property": ["r²SCAN single point with band energies, 4 runs (14 atoms, 4×4×4 k-mesh): from 8 s (bands at 20 k-points) to 21 s (bands at 77 k-points) on 4 vCPUs (AMD EPYC), summing to 55 s.", "r²SCAN single point with band energies, 2 runs (14 atoms, 4×4×4 k-mesh, bands at 320 k-points): 10 to 11 s each on 16 vCPUs (AMD EPYC).", "BoltzTraP2, band interpolation and Boltzmann transport (14 atoms, 4 bands, 156 irreducible k-points): 9 s on 4 vCPUs (AMD EPYC).", "Together these used 9.9 vCPU-minutes."]}}